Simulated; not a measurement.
{"series": "Reactions of AlH(CH3CH(CH3)O)(CH3) in the gas: exchange at Al–CH3", "what_changes": "the other molecule", "about": "These values are gathered from the members' own records, and the series may have further members that aren't given here. A pair of members is compared in the methods that have both. The methods disagree on it if two put it in opposite orders, each by more than any stated margin, and it's otherwise too close to tell if one is within that margin. Signs are counted likewise. A percentage is null where the mean size is within the margin. Agreement between methods doesn't show that they're right.", "quantities": [{"quantity": "the reaction's enthalpy at 298 K, in kJ/mol", "methods_and_checks": ["Single points in def2-TZVPD in PySCF, on ωB97X-D3(BJ) structures (or in a few cases ωB97X-V's) that the learned potential OrbMol-v2 proposed, with harmonic thermal terms. Each is one reaction of free molecules in the gas, which was listed by rule, and the pair may react faster in another way. Against measurements on small molecules, ωB97M-V missed three of our five marks. Its reaction enthalpies are off by 7 kJ/mol on average (8%) in 27 cases with no transition metal, which passed, and by 20 (24%) in 14 with one, which missed. Its 16 rates of abstraction are off threefold on average, which passed. Its 12 other rates are off twentyfold, and their changes between like cases by 106%, which missed. The worst are its only two of transition metals: Ti(NMe2)4 with NH3 is ten million times too slow, for no known reason, and Fe(CO)4 with H2, which changes spin, 20,000 times too fast. Its 20 activation energies are off by 7 kJ/mol (42%), which missed. In that order CCSD(T), which lacks that Ti case, is off by 6%, 16%, elevenfold, eightfold and 21%. Four more cases have no calculated rate. Nearly all the rates are of silanes and germanes, and none is of Mo, W, Ru, Rh or Ir, nor of an exchange between centres, a silylation, an addition to an oxo or a transfer of O."], "members": [{"member": "AlH(CH3CH(CH3)O)(CH3) + AlH3 → AlH2(CH3CH(CH3)O) + AlH2(CH3)", "note": "Its own record has doubts.", "ωB97M-V": 3.0, "PW6B95-D3(BJ)": 2.6, "PBE0-D3(BJ)": 2.7, "r²SCAN-D4": 2.6}, {"member": "AlH(CH3CH(CH3)O)(CH3) + BH3 → AlH2(CH3CH(CH3)O) + BH2CH3", "note": "Its own record has doubts.", "ωB97M-V": -8.7, "PW6B95-D3(BJ)": -10.2, "PBE0-D3(BJ)": -11.4, "r²SCAN-D4": -10.0}, {"member": "AlH(CH3CH(CH3)O)(CH3) + H2 → AlH2(CH3CH(CH3)O) + CH4", "ωB97M-V": -9.9, "PW6B95-D3(BJ)": -11.7, "PBE0-D3(BJ)": -10.6, "r²SCAN-D4": -6.8}, {"member": "AlH(CH3CH(CH3)O)(CH3) + SiH4 → AlH2(CH3CH(CH3)O) + SiH3CH3", "ωB97M-V": 6.7, "PW6B95-D3(BJ)": 6.9, "PBE0-D3(BJ)": 6.3, "r²SCAN-D4": 8.0}], "agreement": {"margin": 4.0, "all methods": {"on_each_member's_sign": {"agree": 3, "disagree": 0, "too_close_to_tell": 1}, "on_each_pair's_order": {"agree": 4, "disagree": 0, "too_close_to_tell": 2}}, "PW6B95-D3(BJ) against ωB97M-V": {"on_each_member's_sign": {"agree": 3, "disagree": 0, "too_close_to_tell": 1}, "on_each_pair's_order": {"agree": 4, "disagree": 0, "too_close_to_tell": 2}, "mean_difference": -0.875, "mean_absolute_difference_as_percent_of_the_mean_size": 13.8, "mean_absolute_difference_in_changes_between_members_as_percent_of_their_mean_size": 11.5}, "PBE0-D3(BJ) against ωB97M-V": {"on_each_member's_sign": {"agree": 3, "disagree": 0, "too_close_to_tell": 1}, "on_each_pair's_order": {"agree": 4, "disagree": 0, "too_close_to_tell": 2}, "mean_difference": -1.03, "mean_absolute_difference_as_percent_of_the_mean_size": 14.5, "mean_absolute_difference_in_changes_between_members_as_percent_of_their_mean_size": 12.2}, "r²SCAN-D4 against ωB97M-V": {"on_each_member's_sign": {"agree": 3, "disagree": 0, "too_close_to_tell": 1}, "on_each_pair's_order": {"agree": 4, "disagree": 0, "too_close_to_tell": 2}, "mean_difference": 0.675, "mean_absolute_difference_as_percent_of_the_mean_size": 21.6, "mean_absolute_difference_in_changes_between_members_as_percent_of_their_mean_size": 24.2}}}, {"quantity": "the enthalpy of the fastest path's highest saddle over the free reactants at 298 K, in kJ/mol", "methods_and_checks": ["Single points in def2-TZVPD in PySCF, on ωB97X-D3(BJ) structures (or in a few cases ωB97X-V's) that the learned potential OrbMol-v2 proposed, with harmonic thermal terms. Each is one reaction of free molecules in the gas, which was listed by rule, and the pair may react faster in another way. Against measurements on small molecules, ωB97M-V missed three of our five marks. Its reaction enthalpies are off by 7 kJ/mol on average (8%) in 27 cases with no transition metal, which passed, and by 20 (24%) in 14 with one, which missed. Its 16 rates of abstraction are off threefold on average, which passed. Its 12 other rates are off twentyfold, and their changes between like cases by 106%, which missed. The worst are its only two of transition metals: Ti(NMe2)4 with NH3 is ten million times too slow, for no known reason, and Fe(CO)4 with H2, which changes spin, 20,000 times too fast. Its 20 activation energies are off by 7 kJ/mol (42%), which missed. In that order CCSD(T), which lacks that Ti case, is off by 6%, 16%, elevenfold, eightfold and 21%. Four more cases have no calculated rate. Nearly all the rates are of silanes and germanes, and none is of Mo, W, Ru, Rh or Ir, nor of an exchange between centres, a silylation, an addition to an oxo or a transfer of O."], "members": [{"member": "AlH(CH3CH(CH3)O)(CH3) + H2 → AlH2(CH3CH(CH3)O) + CH4", "ωB97M-V": 134.4, "PW6B95-D3(BJ)": 128.9, "PBE0-D3(BJ)": 114.9, "r²SCAN-D4": 111.4}, {"member": "AlH(CH3CH(CH3)O)(CH3) + SiH4 → AlH2(CH3CH(CH3)O) + SiH3CH3", "ωB97M-V": 108.0, "PW6B95-D3(BJ)": 96.6, "PBE0-D3(BJ)": 91.9, "r²SCAN-D4": 92.9}], "agreement": {"margin": 4.0, "all methods": {"on_each_member's_sign": {"agree": 2, "disagree": 0}, "on_each_pair's_order": {"agree": 1, "disagree": 0}}, "PW6B95-D3(BJ) against ωB97M-V": {"on_each_member's_sign": {"agree": 2, "disagree": 0}, "on_each_pair's_order": {"agree": 1, "disagree": 0}, "mean_difference": -8.45, "mean_absolute_difference_as_percent_of_the_mean_size": 7.0, "mean_absolute_difference_in_changes_between_members_as_percent_of_their_mean_size": 22.3}, "PBE0-D3(BJ) against ωB97M-V": {"on_each_member's_sign": {"agree": 2, "disagree": 0}, "on_each_pair's_order": {"agree": 1, "disagree": 0}, "mean_difference": -17.8, "mean_absolute_difference_as_percent_of_the_mean_size": 14.7, "mean_absolute_difference_in_changes_between_members_as_percent_of_their_mean_size": 12.9}, "r²SCAN-D4 against ωB97M-V": {"on_each_member's_sign": {"agree": 2, "disagree": 0}, "on_each_pair's_order": {"agree": 1, "disagree": 0}, "mean_difference": -19.0, "mean_absolute_difference_as_percent_of_the_mean_size": 15.7, "mean_absolute_difference_in_changes_between_members_as_percent_of_their_mean_size": 29.9}}}]}